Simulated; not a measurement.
{"reaction": "GeCl3F + HF → GeCl2F2 + HCl", "what": "Protolysis in the gas: the F of HF takes the place of Cl on Ge, and that leaves with its H.", "about": "One reaction of two uncharged molecules in the gas. The first is a precursor for atomic layer or chemical vapour deposition, a fragment of one or the product of its earlier exchanges, and the other a co-reactant, etchant, by-product or radical that it may meet. Such reactions run where doses overlap, and are only analogues of those on a surface. The reaction was listed by rule, so the same pair may react faster in another way, and its molecules may never have been made. Each is taken as a monomer, though some, such as BH3 and many of Al's, dimerise. Formulas show which atoms are joined, and no multiple bonds.", "method": {"program": "PySCF 2.15.1, in Gaussian basis sets with density fitting. Elements beyond Kr have scalar-relativistic core potentials, and lighter ones no relativity.", "search": "The learned potential OrbMol-v2 searched each molecule's shapes, conformers and spins. It sought the path from random guesses with the bonds half made, and by drawing the free molecules together, and followed each saddle down on both sides. Isomers of one complex are taken to interconvert freely.", "structures": "The lowest few forms of each molecule and the lowest path's saddles were relaxed in ωB97X-D3(BJ), in def2-TZVP with def2-SVP on C and H. So were that path's intermediates, and the reactants' complex and the deepest one where the potential binds them by over 34 kJ/mol, in one whole spin. That functional also gave the harmonic vibrations (by finite differences), the dipoles, the Mayer bond orders and the Hirshfeld charges, whose free atoms are spherical, spin-restricted Hartree–Fock ones.", "energies": "Single points on those structures in def2-TZVPD, with no counterpoise correction. ωB97M-V is the main method, and each molecule has the spin that is lowest in it. Open shells are unrestricted, and so is a singlet saddle, pair's complex or molecule with a partly filled d shell, where ωB97X-D3(BJ) finds that lower. Those states were tested for stability only in that functional, from which the others start. The d⁰ molecules of Cr, Ru and Os were tested too, unless a doubt says otherwise, but are taken as open shells only where all four functionals prefer that by 8 kJ/mol or more, since exact exchange favours it. Other singlet molecules are restricted and untested. r²SCAN has no exact exchange, and usually puts barriers too low. Spin–orbit coupling is left out, but for the levels of free O, OH and halogen atoms, which are from separate first-order PBE0 runs in our DFT code.", "CCSD(T)": "On restricted Hartree–Fock orbitals with a frozen core, in def2-TZVPP, plus MP2's change on going to def2-QZVPP. It isn't extrapolated to a complete basis. Transition metals' outer s and p shells, and the d shells of Ga to Br and In to I, are correlated in these valence bases with no counterpoise correction, which overbinds their saddles and complexes (by up to 26 kJ/mol, or 39%, in a few tests in MP2).", "thermal_terms": "Ideal gases at 1 bar, of rigid rotors with unscaled harmonic vibrations, each in one conformer. The entropy of modes under about 100 cm⁻¹ is damped by Grimme's formula. All the methods share these terms.", "rates": "Transition-state theory from the free reactants over each saddle, with Eckart's tunnelling. That is in series with their meeting, as hard spheres 5 Å across, and with the products' parting, by detailed balance with such a meeting (or for a single product, with its falling apart at kT/h). They're forward rates, in the limit of high pressure, with any complex in a steady state. An error of 10 kJ/mol changes one eightfold at 300 °C. The shared entropies' error can be tenfold too, and isn't in the spread."}, "known_errors": ["Against measurements on small molecules, ωB97M-V missed three of our five marks. Its reaction enthalpies are off by 7 kJ/mol on average (8%) in 27 cases with no transition metal, which passed, and by 20 (24%) in 14 with one, which missed. Its 16 rates of abstraction are off threefold on average, which passed. Its 12 other rates are off twentyfold, and their changes between like cases by 106%, which missed. The worst are its only two of transition metals: Ti(NMe2)4 with NH3 is ten million times too slow, for no known reason, and Fe(CO)4 with H2, which changes spin, 20,000 times too fast. Its 20 activation energies are off by 7 kJ/mol (42%), which missed. In that order CCSD(T), which lacks that Ti case, is off by 6%, 16%, elevenfold, eightfold and 21%. Four more cases have no calculated rate. Nearly all the rates are of silanes and germanes, and none is of Mo, W, Ru, Rh or Ir, nor of an exchange between centres, a silylation, an addition to an oxo or a transfer of O.", "In 47 random cases with a rate, most of them small, a separate search from other random starts gave one over ten times higher in 1 (2%), by 300,000 times, and over ten times lower in 2.", "DFT refines only the potential's lowest saddle for a stage, unless that fails. "], "molecules": {"GeCl3F": {"spin": "singlet", "reacting_bonds": ["Ge–Cl 2.10 Å, order 1.13"], "charges_e": ["Ge +0.49"], "dipole_D": 0.91, "symmetry_number": 3}, "HF": {"spin": "singlet", "reacting_bonds": ["H–F 0.93 Å, order 0.97"], "dipole_D": 1.9, "symmetry_number": 1}, "GeCl2F2": {"spin": "singlet", "reacting_bonds": ["Ge–F 1.71 Å, order 1.04"], "charges_e": ["Ge +0.58"], "dipole_D": 1.2, "symmetry_number": 2}, "HCl": {"spin": "singlet", "reacting_bonds": ["H–Cl 1.28 Å, order 0.99"], "dipole_D": 1.26, "symmetry_number": 1}}, "reaction_enthalpy_at_298_K_kJ_mol": {"ωB97M-V": 3.2, "PW6B95-D3(BJ)": 5.4, "PBE0-D3(BJ)": 9.6, "r²SCAN-D4": 0.4, "CCSD(T)": 3.5, "range": "9.2 kJ/mol, of values near zero", "signs": "too near zero to tell"}, "of_which_zero_point_kJ_mol": -4.0, "reaction_entropy_at_298_K_J_mol_K": 5.8, "ωB97M-V_reaction_free_energy_at_1_bar_kJ_mol": {"100 °C": 1.0, "200 °C": 0.4, "300 °C": -0.2, "400 °C": -0.7}, "paths": [{"whole_spin": "singlet", "tries": 192, "path": "The lowest found. A lower one may exist.", "stages": [{"saddle_between": "the reactants' complex and the products' complex, by descents in DFT", "imaginary_mode_cm-1": "439i", "enthalpy_over_the_free_reactants_at_298_K_kJ_mol": {"ωB97M-V": 95.4, "PW6B95-D3(BJ)": 97.0, "PBE0-D3(BJ)": 91.8, "r²SCAN-D4": 77.8, "CCSD(T)": 109.7, "range": "31.9 kJ/mol, 34% of their mean size", "signs": "agree"}, "of_which_zero_point_kJ_mol": -1.4, "entropy_at_298_K_J_mol_K": -142.0, "parting": ["Ge–Cl 2.45 Å, order 0.61", "H–F 1.12 Å, order 0.50"], "forming": ["Ge–F 1.93 Å, order 0.54", "H–Cl 1.58 Å, order 0.46"], "charge_on_the_first_reactants_atoms_e": -0.05, "structure_Å": "F 0.00 0.00 0.00; Ge 1.16 -1.17 0.52; Cl 2.16 -1.53 -1.30; Cl 3.08 -1.96 1.82; Cl -0.11 -2.61 1.37; F 1.84 0.25 1.65; H 2.61 -0.46 2.03"}]}], "rates": {"°C": [100, 200, 300, 400], "log10_rate_constant_cm3_per_molecule_and_s": {"ωB97M-V": [-27.2, -24.2, -22.3, -20.9], "PW6B95-D3(BJ)": [-27.4, -24.4, -22.5, -21.1], "PBE0-D3(BJ)": [-26.7, -23.8, -22.0, -20.7], "r²SCAN-D4": [-24.7, -22.3, -20.7, -19.6], "CCSD(T)": [-29.2, -25.8, -23.6, -22.0], "range": [4.5, 3.5, 2.9, 2.4]}, "ωB97M-V_log10_chance_per_collision": [-17.9, -15.0, -13.1, -11.8], "ωB97M-V_limited_at_300_°C_by": "a saddle", "ωB97M-V_tunnelling_factor_at_the_highest_saddle": [1.1, 1.1, 1.1, 1.0]}, "run_times": ["search over shapes, conformers and spins, with the learned potential OrbMol-v2, 4 runs (2 to 5 atoms): 10 to 18 s each on 4 vCPUs (AMD EPYC).", "ωB97X-D3(BJ) relaxations and vibrations, and single points in four functionals, in PySCF, 2 runs (5 atoms): 100 to 166 s each on 8 vCPUs (AMD EPYC).", "ωB97X-D3(BJ) relaxations and vibrations, and single points in four functionals, in PySCF, 2 runs (2 atoms): 8 to 10 s each on 4 vCPUs (AMD EPYC).", "search for a reaction's path, with the learned potential OrbMol-v2, 2 runs (7 atoms): 190 to 257 s each on 16 vCPUs (AMD EPYC).", "ωB97X-D3(BJ) saddle search and vibrations, and single points in four functionals, in PySCF (7 atoms): 1,120 s on 8 vCPUs (AMD EPYC).", "CCSD(T) in a triple-zeta basis, and MP2 in that and a quadruple-zeta one, in PySCF (7 atoms): 526 s on 16 vCPUs (AMD EPYC).", "CCSD(T) in a triple-zeta basis, and MP2 in that and a quadruple-zeta one, in PySCF, 2 runs (5 atoms): 238 to 395 s each on 8 vCPUs (AMD EPYC).", "CCSD(T) in a triple-zeta basis, and MP2 in that and a quadruple-zeta one, in PySCF, 2 runs (2 atoms): 4 s each on 4 vCPUs (AMD EPYC)."]}